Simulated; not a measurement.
{"material": "Fm-3m ScSb(100) on C2/m Ga₂O₃(100)", "family": "metals on semiconductors and insulators", "design": {"substrate": "Ga2O3", "film": "ScSb", "fit": 1}, "method": "One abrupt interface between two stoichiometric slabs in vacuum, at 0 K, with the film strained to the substrate. Indices are on the axes of each space group's standard setting. Each crystal was relaxed beforehand in r²SCAN+rVV10 in VASP. The learned potential PET-MAD ranked its faces and endings, and with D3 chose the arrangement, and but for magnetic metals and some other magnets set the film's thinning and inner displacements and each slab's far face, which DFT holds as they are. r²SCAN+rVV10 in our DFT code (PAW, 480 eV, dipole correction) relaxed up to 6 Å on each side of the interface, and the same atoms of each slab alone, for up to three pairs of endings. The values are those of the pair with the highest work of separation less the cost of its two cuts, which is the potential's less what the bare slabs gain in DFT. Band edges are those of the unstrained bulk crystals in HSE06, plus any spin–orbit shift from r²SCAN in VASP, lined up by the atoms' potentials in each slab's middle, and followed to the interface along any field there.", "check_against_measurements": {"summary": "The barriers were compared with published measurements on 249 pairs, whatever face was measured and with a pair's two barriers related by its measured gap, and were 0.45 eV off for electrons and 0.53 for holes (root mean square), with the largest misses on wide gaps. Their differences between two substrates under one metal beat predicting none, though for electrons only narrowly without the gaps of over 5 eV, but those between two metals on one substrate didn't: they were 0.44 eV off against 0.38, though 70% of those measured at 0.2 eV or more had the right sign. The works were compared with those of 62 pairs, mostly from liquid drops on ceramics or glass and then raised by 28% (the median by which the solid metals' calculated surface energies exceed their liquids' measured surface tensions), and were 0.76 J/m² too high on average, most of all on nitrides, SiC and diamond, and their differences were worse than predicting none (1.04 against 0.54 J/m²). The dipole is unchecked. Where two metals' barriers were calculated to differ by 0.65 eV or more, the measured difference was typically a third of that, so a ranking of metals is the calculation's, and may not hold in real contacts. The 25 electron barriers that were calculated at 0.6 eV or less, with 1.5 eV or more for holes, were 0.5 eV too low on average. About a fifth of the library was added after this comparison: most of its magnets, ordered alloys and semimetals, every crystal of over 24 atoms, and those with Pr, Nd or a noble gas. Eleven electron barriers with those metals, seven of them Cr's, were then 0.77 eV off, or 0.43 without Cr on BN, which was 2.2 eV too low. Three more were stopped unfinished.", "properties": {"electron barrier": {"bar": "missed, with an error in a change of substrate of 0.63 eV, against a bar of 0.40 and 1.31 for predicting no change", "least_change_taken_as_resolved": "0.65 eV"}, "hole barrier": {"bar": "missed, with an error in a change of substrate of 0.80 eV, against a bar of 0.40 and 1.71 for predicting no change", "least_change_taken_as_resolved": "0.8 eV"}}, "failed": {"a barrier's change between two metals on one substrate": "an error of 0.44 eV, against a bar of 0.40 and 0.38 for predicting no change", "work of separation": "an error in a change of 1.04 J/m², against a bar of 0.45 and 0.54 for predicting no change"}}, "known_limit": "Against measurements of liquid metals on crystals with a gap, this method's works of separation did worse than predicting no change. They are those of ideal, clean faces, and can be many times the measured ones, above all on diamond, SiC and nitrides. Our DFT code often warns that a k-mesh, which is shifted off Γ, lacks the crystal's symmetry. For 107 bulk crystals with that warning, the HSE06 gaps were within 0.1 eV of VASP's. Its effect on the slabs is untested.", "warnings": ["Nothing tests how far the two crystals would react in time, or whether this interface could be grown. Other faces, endings or oxygen contents can give very different values."], "caution": "Some of these results are doubtful; see the notes after them.", "substrate": {"formula": "Ga2O3", "space_group": "C2/m", "lattice_lengths_A": [12.235, 3.04, 5.807], "face": "(100)", "cells_in_the_ending": 1, "outer_planes_before_relaxing": "GaO₂, Ga at 1.0 Å, O₂ at 2.1 Å", "on_the_relaxed_bare_face": "each element's outermost atom lies at a depth of 0.0 Å for O and 0.3 Å for Ga", "hse06_gap_eV": 4.17, "r2scan_rvv10_gap_without_spin_orbit_coupling_eV": 2.97, "spin_orbit_coupling_included": true, "bare_ionisation_energy_eV": 8.14, "bare_electron_affinity_eV": 3.97}, "film": {"formula": "ScSb", "space_group": "Fm-3m", "lattice_lengths_A": [5.872, 5.872, 5.872], "face": "(100)", "cells_in_the_ending": 1, "outer_planes_before_relaxing": "ScSb, ScSb at 2.9 Å", "on_the_relaxed_bare_face": "each element's outermost atom lies at a depth of 0.0 Å for Sb and 0.3 Å for Sc", "note": "The lattice lengths are the unstrained crystal's, and the bare levels the strained film's.", "bare_work_function_eV": 4.27}, "fit": "2 cells of ScSb(100) on 2 of Ga₂O₃(100), with [010] along [001], in 35.3 Å² and 96 atoms; the film is strained by +3.5% and −1.1% in the plane and −0.2% along its normal", "values": {"electron_barrier_eV": 0.04, "hole_barrier_eV": 4.13, "work_of_separation_J_per_m2": 0.66, "shortest_distance_across_A": 2.35, "interface_dipole_eV": 0.26}, "standard_errors": {"electron_barrier_eV": 0.2, "hole_barrier_eV": 0.2, "interface_dipole_eV": 0.2}, "definitions": {"electron_barrier_eV": "The substrate's conduction edge less the Fermi level.", "hole_barrier_eV": "The Fermi level less the substrate's valence edge.", "work_of_separation_J_per_m2": "The energy to part the interface into two relaxed slabs, with the film still strained.", "shortest_distance_across_A": "The shortest distance between an atom of the substrate and one of the film.", "interface_dipole_eV": "How far joining raises the film's levels against the substrate's, from where a common vacuum level puts them.", "standard_errors": "Rough allowances for tied endings, a field in a slab, charge in r²SCAN's bands or a semimetal's gap on the k-mesh. They aren't statistical, and leave out the method's own error."}, "search": ["the learned potential PET-MAD, with D3's dispersion, relaxed 32 placings, and has a work of separation of 0.72 J/m² for this one", "Ga₂O₃ ends, before relaxing and in one cell of its face, in GaO₂, Ga at 1.0 Å, O₂ at 2.1 Å", "ScSb ends, before relaxing and in one cell of its face, in ScSb, ScSb at 2.9 Å"], "other_endings": [], "bonding": "shortest distance across 2.35 Å (Sc–O, the film's atom first); contacts within 1.17 times their covalent radii and 0.7 Å of both atoms' shortest: Sc–O 5.7 per nm² at 2.35–2.36 Å", "structure": {"cell_A": [[0.0, 5.807, 0.0], [-6.079, 0.0, 0.0], [0.0, 0.0, 48.0]], "symbols": "O O Ga Ga O O Ga Ga O O O O Ga Ga O O Ga Ga O O O O Ga Ga O O Ga Ga O O O O Ga Ga O O Ga Ga O O O O Ga Ga O O Ga Ga O O O O Ga Ga O O Ga Ga O O O O Ga Ga O O Ga Ga O O O O Ga Ga O O Ga Ga O O Sc Sb Sc Sb Sc Sb Sc Sb Sc Sb Sc Sb Sc Sb Sc Sb", "substrate_atoms": 80, "positions_from_the_learned_potential_A": [[-1.52, 1.22, 7.28], [-1.52, 4.52, 7.3], [-3.04, 5.78, 7.55], [-1.52, 2.87, 8.16], [-3.04, 2.85, 9.22], [-3.04, 5.8, 9.45], [-1.52, 5.77, 10.46], [-0.0, 2.96, 11.17], [-1.52, 4.15, 11.3], [-1.52, 1.57, 11.37], [-3.04, 2.75, 13.19], [-0.0, 0.14, 13.28], [-1.52, 1.35, 13.36], [-3.04, 4.34, 14.17], [-1.52, 4.3, 15.2], [-1.52, 1.48, 15.29], [-3.04, 1.44, 16.33], [-1.52, 4.43, 17.13], [-3.04, 5.64, 17.21], [-3.04, 3.03, 17.3], [-1.52, 4.21, 19.13], [-1.52, 1.6, 19.22], [-3.04, 2.81, 19.3], [-1.52, 5.8, 20.11], [-3.04, 5.76, 21.15], [-3.04, 2.94, 21.23], [-1.52, 2.9, 22.27], [-0.0, 0.08, 23.08], [-1.52, 1.29, 23.16], [-1.52, 4.49, 23.24], [-3.04, 5.66, 25.1], [-6.08, 3.08, 25.19], [-1.52, 4.28, 25.22], [-3.04, 1.47, 26.0], [-1.52, 1.43, 27.04], [-1.52, 4.38, 27.22], [-3.04, 4.35, 28.23], [-1.52, 1.46, 28.94], [-3.04, 2.64, 28.92], [-3.04, 0.08, 29.37], [-4.56, 1.22, 7.28], [-4.56, 4.52, 7.3], [-0.0, 5.78, 7.55], [-4.56, 2.87, 8.16], [-0.0, 2.85, 9.22], [-0.0, 5.8, 9.45], [-4.56, 5.77, 10.46], [-3.04, 2.96, 11.17], [-4.56, 4.15, 11.3], [-4.56, 1.57, 11.37], [-6.08, 2.75, 13.19], [-3.04, 0.14, 13.28], [-4.56, 1.35, 13.36], [-6.08, 4.34, 14.17], [-4.56, 4.3, 15.2], [-4.56, 1.48, 15.29], [-6.08, 1.44, 16.33], [-4.56, 4.43, 17.13], [-6.08, 5.64, 17.21], [-6.08, 3.03, 17.3], [-4.56, 4.21, 19.13], [-4.56, 1.6, 19.22], [-6.08, 2.81, 19.3], [-4.56, 5.8, 20.11], [-6.08, 5.76, 21.15], [-6.08, 2.94, 21.23], [-4.56, 2.9, 22.27], [-3.04, 0.08, 23.08], [-4.56, 1.29, 23.16], [-4.56, 4.49, 23.24], [-0.0, 5.65, 25.09], [-3.04, 3.09, 25.17], [-4.56, 4.28, 25.22], [-0.0, 1.44, 26.0], [-4.56, 1.43, 27.04], [-4.56, 4.38, 27.22], [-6.08, 4.38, 28.23], [-4.56, 1.45, 28.94], [-6.08, 2.83, 29.36], [-6.08, 0.27, 28.95], [-6.07, 5.8, 40.44], [-3.02, 5.8, 40.72], [-3.02, 5.8, 37.71], [-6.07, 5.8, 37.62], [-6.06, 0.01, 34.75], [-3.03, 5.8, 34.71], [-3.03, 5.73, 31.67], [-6.07, 0.05, 31.86], [-3.03, 2.9, 40.44], [-6.06, 2.9, 40.72], [-6.06, 2.9, 37.71], [-3.03, 2.9, 37.62], [-3.02, 2.89, 34.75], [-6.06, 2.92, 34.71], [-6.08, 2.98, 31.67], [-3.03, 2.85, 31.85]], "relaxed_positions_A": [[-1.52, 1.22, 7.28], [-1.52, 4.52, 7.3], [-3.04, 5.78, 7.55], [-1.52, 2.87, 8.16], [-3.04, 2.85, 9.22], [-3.04, 5.8, 9.45], [-1.52, 5.77, 10.46], [-0.0, 2.96, 11.17], [-1.52, 4.15, 11.3], [-1.52, 1.57, 11.37], [-3.04, 2.75, 13.19], [0.0, 0.14, 13.28], [-1.52, 1.35, 13.36], [-3.04, 4.34, 14.17], [-1.52, 4.3, 15.2], [-1.52, 1.48, 15.29], [-3.04, 1.44, 16.33], [-1.52, 4.43, 17.13], [-3.04, 5.64, 17.21], [-3.04, 3.03, 17.3], [-1.52, 4.21, 19.13], [-1.52, 1.6, 19.22], [-3.04, 2.81, 19.3], [-1.52, 5.8, 20.11], [-3.04, 5.76, 21.15], [-3.04, 2.94, 21.23], [-1.52, 2.9, 22.27], [0.0, 0.08, 23.08], [-1.52, 1.29, 23.16], [-1.52, 4.49, 23.24], [-3.04, 5.67, 25.07], [-6.08, 3.07, 25.16], [-1.52, 4.28, 25.24], [-3.04, 1.48, 26.0], [-1.52, 1.43, 27.02], [-1.52, 4.38, 27.2], [-3.04, 4.36, 28.24], [-1.52, 1.46, 28.94], [-3.04, 2.64, 28.91], [-3.04, 0.1, 29.34], [-4.56, 1.22, 7.28], [-4.56, 4.52, 7.3], [-0.0, 5.78, 7.55], [-4.56, 2.87, 8.16], [-0.0, 2.85, 9.22], [-0.0, 5.8, 9.45], [-4.56, 5.77, 10.46], [-3.04, 2.96, 11.17], [-4.56, 4.15, 11.3], [-4.56, 1.57, 11.37], [-6.08, 2.75, 13.19], [-3.04, 0.14, 13.28], [-4.56, 1.35, 13.36], [-6.08, 4.34, 14.17], [-4.56, 4.3, 15.2], [-4.56, 1.48, 15.29], [-6.08, 1.44, 16.33], [-4.56, 4.43, 17.13], [-6.08, 5.64, 17.21], [-6.08, 3.03, 17.3], [-4.56, 4.21, 19.13], [-4.56, 1.6, 19.22], [-6.08, 2.81, 19.3], [-4.56, 5.8, 20.11], [-6.08, 5.76, 21.15], [-6.08, 2.94, 21.23], [-4.56, 2.9, 22.27], [-3.04, 0.08, 23.08], [-4.56, 1.29, 23.16], [-4.56, 4.49, 23.24], [0.0, 5.66, 25.07], [-3.04, 3.08, 25.14], [-4.56, 4.28, 25.24], [0.0, 1.45, 26.0], [-4.56, 1.43, 27.02], [-4.56, 4.38, 27.2], [-6.08, 4.37, 28.24], [-4.56, 1.46, 28.94], [-6.08, 2.81, 29.32], [-6.08, 0.27, 28.93], [-6.07, 5.81, 40.4], [-3.03, 5.81, 40.69], [-3.03, 5.81, 37.67], [-6.07, 5.81, 37.59], [-6.07, 0.02, 34.71], [-3.03, 5.8, 34.68], [-3.03, 5.8, 31.68], [-6.07, 0.01, 31.8], [-3.03, 2.91, 40.4], [-6.07, 2.91, 40.69], [-6.07, 2.91, 37.67], [-3.03, 2.91, 37.59], [-3.03, 2.89, 34.71], [-6.07, 2.92, 34.68], [-6.08, 2.92, 31.68], [-3.03, 2.9, 31.79]], "largest_force_eV_per_A": 0.029}, "notes_on_the_results": {"warnings": ["The Fermi level has reached r²SCAN's own conduction band, whose carriers hold it back, so the barriers are less sure. The edges are read just behind the relaxed atoms."]}, "run_times": ["structure search with the learned potential PET-MAD and D3 (96 atoms): 201 s on 16 vCPUs (AMD EPYC).", "r²SCAN+rVV10 potentials and edges of a bulk crystal in our DFT code (10 atoms): 6 s on 16 vCPUs (AMD EPYC).", "HSE06 band edges of a bulk crystal in our DFT code (10 atoms): 10 s on 16 vCPUs (AMD EPYC).", "r²SCAN+rVV10 relaxation of a slab in our DFT code, 3 runs (16 to 96 atoms): 32 to 289 s each on 16 vCPUs (Intel Xeon).", "r²SCAN+rVV10 single point of a slab in our DFT code, 3 runs (16 to 96 atoms): 14 to 374 s each on 16 vCPUs (Intel Xeon)."]}